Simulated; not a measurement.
{"series": "Adsorption of TaCl5 on bixbyite In₂O₃(111)", "what_changes": "how the surface is ended", "about": "These values are gathered from the members' own records, and the series may have further members that aren't given here. A pair of members is compared in the methods that have both. The methods disagree on it if two put it in opposite orders, each by more than any stated margin, and it's otherwise too close to tell if one is within that margin. Signs are counted likewise. A percentage is null where the mean size is within the margin. Agreement between methods doesn't show that they're right.", "quantities": [{"quantity": "adsorption energy, in eV", "methods_and_checks": ["Plane-wave PAW DFT, with one adsorbate in a periodic slab's cell. A learned potential proposed the poses, r²SCAN+rVV10 relaxed the best, and the other functionals took its lowest structure, which they relaxed again on metals and left as it was elsewhere, so another form may be lower in them. Each value is for the lowest structure found in which the adsorbate stays whole, counted from the clean slab and the free adsorbate, and is negative for binding. A member that reacted in every start, or in effect in its lowest structure, is missing. Reactions weren't searched for and no barrier was calculated, so a member with no remark on a lower product may be only metastable too. Members can also differ in their cell, as each one's coverage shows, and unlike surfaces in their slab's thickness and in how fully they're ended."], "members": [{"member": "bare bixbyite In₂O₃(111)", "note": "0.6 per nm²; Ta bonded to the surface's O at 1.93 Å, with 1 Ta–Cl bond much stretched; the search also met a lower product of a reaction, at -3.84 eV in r²SCAN+rVV10; its class is unchecked against measurements; its own record has a doubt", "r²SCAN+rVV10": -3.07, "rev-vdW-DF2": -2.52, "RPBE-D3": -2.43, "HSE06-D3": -3.29, "ωB97M-V": -3.29}, {"member": "fluorinated bixbyite In₂O₃(111), with 3.4 bridging F per nm²", "note": "0.6 per nm²; Ta bonded to the surface's O at 1.92 Å, with 1 In–O bond of the slab opened; its class is unchecked against measurements", "r²SCAN+rVV10": -2.27, "rev-vdW-DF2": -1.68, "RPBE-D3": -1.43, "HSE06-D3": -2.41, "ωB97M-V": -2.4}, {"member": "hydroxylated bixbyite In₂O₃(111), with 3.4 bridging OH per nm²", "note": "0.6 per nm²; Ta bonded to the surface's O at 1.80 Å, with 1 In–O and 1 O–H bonds of the slab opened; its class is unchecked against measurements", "r²SCAN+rVV10": -3.24, "rev-vdW-DF2": -2.62, "RPBE-D3": -2.52, "HSE06-D3": -3.51, "ωB97M-V": -3.43}], "agreement": {"margin": 0.05, "all methods": {"on_each_member's_sign": {"agree": 3, "disagree": 0}, "on_each_pair's_order": {"agree": 3, "disagree": 0}}, "rev-vdW-DF2 against r²SCAN+rVV10": {"on_each_member's_sign": {"agree": 3, "disagree": 0}, "on_each_pair's_order": {"agree": 3, "disagree": 0}, "mean_difference": 0.587, "mean_absolute_difference_as_percent_of_the_mean_size": 20.5, "mean_absolute_difference_in_changes_between_members_as_percent_of_their_mean_size": 7.2}, "RPBE-D3 against r²SCAN+rVV10": {"on_each_member's_sign": {"agree": 3, "disagree": 0}, "on_each_pair's_order": {"agree": 3, "disagree": 0}, "mean_difference": 0.733, "mean_absolute_difference_as_percent_of_the_mean_size": 25.6, "mean_absolute_difference_in_changes_between_members_as_percent_of_their_mean_size": 20.6}, "HSE06-D3 against r²SCAN+rVV10": {"on_each_member's_sign": {"agree": 3, "disagree": 0}, "on_each_pair's_order": {"agree": 3, "disagree": 0}, "mean_difference": -0.21, "mean_absolute_difference_as_percent_of_the_mean_size": 7.3, "mean_absolute_difference_in_changes_between_members_as_percent_of_their_mean_size": 13.4}, "ωB97M-V against r²SCAN+rVV10": {"on_each_member's_sign": {"agree": 3, "disagree": 0}, "on_each_pair's_order": {"agree": 3, "disagree": 0}, "mean_difference": -0.18, "mean_absolute_difference_as_percent_of_the_mean_size": 6.3, "mean_absolute_difference_in_changes_between_members_as_percent_of_their_mean_size": 9.3}}}]}